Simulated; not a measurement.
{"reaction": "MoOCl4 + SiF2 → MoO(SiClF2)Cl3", "what": "Insertion in the gas: SiF2 inserts into the Mo–Cl bond.", "about": "One reaction of two uncharged molecules in the gas. The first is a precursor for atomic layer or chemical vapour deposition, a fragment of one or the product of its earlier exchanges, and the other a co-reactant, etchant, by-product or radical that it may meet. Such reactions run where doses overlap, and are only analogues of those on a surface. The reaction was listed by rule, so the same pair may react faster in another way, and its molecules may never have been made. Each is taken as a monomer, though some, such as BH3 and many of Al's, dimerise. Formulas show which atoms are joined, and no multiple bonds.", "method": {"program": "PySCF 2.15.1, in Gaussian basis sets with density fitting. Elements beyond Kr have scalar-relativistic core potentials, and lighter ones no relativity.", "search": "The learned potential OrbMol-v2 searched each molecule's shapes, conformers and spins. It sought the path from random guesses with the bonds half made, and by drawing the free molecules together, and followed each saddle down on both sides. Isomers of one complex are taken to interconvert freely.", "structures": "The lowest few forms of each molecule and the lowest path's saddles were relaxed in ωB97X-D3(BJ), in def2-TZVP with def2-SVP on C and H. So were that path's intermediates, and the reactants' complex and the deepest one where the potential binds them by over 34 kJ/mol, in one whole spin. That functional also gave the harmonic vibrations (by finite differences), the dipoles, the Mayer bond orders and the Hirshfeld charges, whose free atoms are spherical, spin-restricted Hartree–Fock ones.", "energies": "Single points on those structures in def2-TZVPD, with no counterpoise correction. ωB97M-V is the main method, and each molecule has the spin that is lowest in it. Open shells are unrestricted, and so is a singlet saddle, pair's complex or molecule with a partly filled d shell, where ωB97X-D3(BJ) finds that lower. Those states were tested for stability only in that functional, from which the others start. The d⁰ molecules of Cr, Ru and Os were tested too, unless a doubt says otherwise, but are taken as open shells only where all four functionals prefer that by 8 kJ/mol or more, since exact exchange favours it. Other singlet molecules are restricted and untested. r²SCAN has no exact exchange, and usually puts barriers too low. Spin–orbit coupling is left out, but for the levels of free O, OH and halogen atoms, which are from separate first-order PBE0 runs in our DFT code.", "CCSD(T)": "On restricted Hartree–Fock orbitals with a frozen core, in def2-TZVPP, plus MP2's change on going to def2-QZVPP. It isn't extrapolated to a complete basis. Transition metals' outer s and p shells, and the d shells of Ga to Br and In to I, are correlated in these valence bases with no counterpoise correction, which overbinds their saddles and complexes (by up to 26 kJ/mol, or 39%, in a few tests in MP2).", "thermal_terms": "Ideal gases at 1 bar, of rigid rotors with unscaled harmonic vibrations, each in one conformer. The entropy of modes under about 100 cm⁻¹ is damped by Grimme's formula. All the methods share these terms.", "rates": "Transition-state theory from the free reactants over each saddle, with Eckart's tunnelling. That is in series with their meeting, as hard spheres 5 Å across, and with the products' parting, by detailed balance with such a meeting (or for a single product, with its falling apart at kT/h). They're forward rates, in the limit of high pressure, with any complex in a steady state. An error of 10 kJ/mol changes one eightfold at 300 °C. The shared entropies' error can be tenfold too, and isn't in the spread."}, "known_errors": ["Against measurements on small molecules, ωB97M-V missed three of our five marks. Its reaction enthalpies are off by 7 kJ/mol on average (8%) in 27 cases with no transition metal, which passed, and by 20 (24%) in 14 with one, which missed. Its 16 rates of abstraction are off threefold on average, which passed. Its 12 other rates are off twentyfold, and their changes between like cases by 106%, which missed. The worst are its only two of transition metals: Ti(NMe2)4 with NH3 is ten million times too slow, for no known reason, and Fe(CO)4 with H2, which changes spin, 20,000 times too fast. Its 20 activation energies are off by 7 kJ/mol (42%), which missed. In that order CCSD(T), which lacks that Ti case, is off by 6%, 16%, elevenfold, eightfold and 21%. Four more cases have no calculated rate. Nearly all the rates are of silanes and germanes, and none is of Mo, W, Ru, Rh or Ir, nor of an exchange between centres, a silylation, an addition to an oxo or a transfer of O.", "In 47 random cases with a rate, most of them small, a separate search from other random starts gave one over ten times higher in 1 (2%), by 300,000 times, and over ten times lower in 2.", "DFT refines only the potential's lowest saddle for a stage, unless that fails. "], "molecules": {"MoOCl4": {"spin": "singlet", "reacting_bonds": ["Mo–Cl 2.27 Å, order 1.09"], "charges_e": ["Mo +0.82"], "dipole_D": 0.01, "symmetry_number": 4}, "SiF2": {"spin": "singlet", "dipole_D": 1.09, "symmetry_number": 2}, "MoO(SiClF2)Cl3": {"spin": "singlet", "reacting_bonds": ["Mo–Si 2.54 Å, order 0.86", "Si–Cl 2.02 Å, order 1.23"], "charges_e": ["Mo +0.70", "Si +0.34"], "dipole_D": 1.24, "symmetry_number": 1}}, "the_parted_bond_in_the_product": "Mo–Cl 3.65 Å, order 0.05", "reaction_enthalpy_at_298_K_kJ_mol": {"ωB97M-V": -197.2, "PW6B95-D3(BJ)": -193.1, "PBE0-D3(BJ)": -204.5, "r²SCAN-D4": -195.7, "CCSD(T)": -195.3, "range": "11.4 kJ/mol, 6% of their mean size", "signs": "agree"}, "of_which_zero_point_kJ_mol": 8.0, "reaction_entropy_at_298_K_J_mol_K": -165.2, "ωB97M-V_reaction_free_energy_at_1_bar_kJ_mol": {"100 °C": -134.9, "200 °C": -117.5, "300 °C": -100.3, "400 °C": -83.1}, "paths": [{"whole_spin": "singlet", "tries": 64, "path": "The lowest found. A lower one may exist.", "stages": [{"no_barrier": "On the potential the free reactants can fall together into the product with no barrier. ωB97X-D3(BJ) single points at 21 places on that approach, from +1 to -238 kJ/mol over those molecules in their lowest spins, show none over 4 kJ/mol, though one between two of them wouldn't show, and that functional and basis tend to bind more than ωB97M-V does."}], "lowest_complexes_found": [{"what": "the reactants' complex", "enthalpy_over_the_free_reactants_at_298_K_kJ_mol": {"ωB97M-V": -32.0, "PW6B95-D3(BJ)": -34.4, "PBE0-D3(BJ)": -30.0, "r²SCAN-D4": -33.1, "range": "4.4 kJ/mol, 14% of their mean size", "signs": "agree"}, "entropy_at_298_K_J_mol_K": -152.5, "parting": ["Mo–Cl 2.40 Å, order 0.81"], "forming": ["Mo–Si 3.47 Å, order 0.05", "Si–Cl 2.62 Å, order 0.35"], "other_bonds_between_the_two": ["Mo–F 2.40 Å, order 0.19"], "charge_on_the_first_reactants_atoms_e": 0.11}]}], "rates": {"no_saddle": "The methods enter only by the reaction's free energy, so their agreement says nothing of the rate's error.", "°C": [100, 200, 300, 400], "log10_rate_constant_cm3_per_molecule_and_s": {"hard spheres": [-9.5, -9.5, -9.4, -9.4]}, "ωB97M-V_log10_chance_per_collision": [0.0, 0.0, 0.0, 0.0], "ωB97M-V_limited_at_300_°C_by": "the reactants' meeting, so this is only a ceiling, and the need to line up can make the real rate far lower"}, "doubts": ["A single product has to lose its energy in collisions, so at a reactor's low pressure the rate can be far lower, or the product may fall apart in another way."], "run_times": ["search over shapes, conformers and spins, with the learned potential OrbMol-v2, 3 runs (3 to 9 atoms): 10 to 34 s each on 4 vCPUs (AMD EPYC).", "ωB97X-D3(BJ) relaxations and vibrations, and single points in four functionals, in PySCF (6 atoms): 326 s on 8 vCPUs (AMD EPYC).", "ωB97X-D3(BJ) relaxations and vibrations, and single points in four functionals, in PySCF (3 atoms): 40 s on 4 vCPUs (AMD EPYC).", "ωB97X-D3(BJ) relaxations and vibrations, and single points in four functionals, in PySCF (9 atoms): 792 s on 16 vCPUs (AMD EPYC).", "search for a reaction's path, with the learned potential OrbMol-v2 (9 atoms): 177 s on 16 vCPUs (AMD EPYC).", "ωB97X-D3(BJ) single points along a path, in PySCF (9 atoms): 542 s on 16 vCPUs (AMD EPYC).", "ωB97X-D3(BJ) relaxation of a complex, its vibrations, and single points in four functionals, in PySCF (9 atoms): 718 s on 16 vCPUs (AMD EPYC).", "CCSD(T) in a triple-zeta basis, and MP2 in that and a quadruple-zeta one, in PySCF (6 atoms): 504 s on 8 vCPUs (AMD EPYC).", "CCSD(T) in a triple-zeta basis, and MP2 in that and a quadruple-zeta one, in PySCF (3 atoms): 43 s on 4 vCPUs (AMD EPYC).", "CCSD(T) in a triple-zeta basis, and MP2 in that and a quadruple-zeta one, in PySCF (9 atoms): 2,758 s on 32 vCPUs (AMD EPYC)."]}